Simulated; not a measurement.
{"formula": "Mn3Bi2Se2", "space_group": "C2/m", "property": "plasma frequency and Fermi velocity", "method": {"name": "r²SCAN", "program": "The DFT code and BoltzTraP2 26.3.1", "known_error": "In our tests on 28 metals, its plasma frequencies missed the measured ones by 13% in the median and were mostly too high, most of all in the magnets Fe and FeSn, at 1.7 and 2.6 times the measured."}, "notes": ["BoltzTraP2 interpolated the bands from 1386 irreducible k-points. The sums over the Fermi surface are at 300 K, without spin–orbit coupling. The plasma frequency is Drude's, unscreened. All electrons are taken to have one mean free path λ, which isn't calculated. Correlations that make electrons heavier are left out.", "These are the figures of the magnetic order that is given, and can change much with that order.", "The remaining notes are on the crystal's structure and ground state.", "r²SCAN can give a metal moments that are too large, or that the real one lacks, and can choose the wrong order.", "r²SCAN's large moments on Mn made several metals' volumes over 5% too large in our tests."], "structure": {"cell": {"a": 12.278, "b": 8.536, "c": 8.664, "beta": 133.63}, "sites": [["Mn", "4e", 0.25, 0.25, 0], ["Mn", "4g", 0, 0.2294, 0], ["Mn", "4i", 0.4848, 0, 0.7151], ["Bi", "4i", 0.2511, 0, 0.2449], ["Bi", "4i", 0.2841, 0, 0.7958], ["Se", "8j", 0.023, 0.2127, 0.3054]], "relaxed_in": "r²SCAN", "starting_structure": "a guess, made by putting other elements into another crystal's structure, and relaxing or resizing it with learned potentials"}, "values": {"plasma_frequency_eV": 2.85, "rms_fermi_velocity_1e5_m_per_s": 5.03, "resistivity_times_mean_free_path_1e-16_ohm_m2": 32.8, "lowest_plasma_frequency_eV": 2.77, "highest_plasma_frequency_eV": 2.97, "resistivity_times_mean_free_path_along_best_axis_1e-16_ohm_m2": 31.1, "resistivity_times_mean_free_path_along_worst_axis_1e-16_ohm_m2": 34.0, "spin_polarisation_of_current_percent": 90}, "ground_state": {"method": "r²SCAN", "program": "dft", "energy_above_hull_meV_per_atom": 176, "magnetic_order": "ferromagnetic"}, "notes_on_the_results": {"notes": ["The plasma frequency is 2.97 eV at 7° from a, 2.79 along b and 2.77 at 7° from the normal to the ab plane, with a root mean square of 2.85.", "The resistivity times λ is 31.1 × 10⁻¹⁶ Ω m² at 22° from a, 33.5 at 22° from the normal to the ab plane and 34.0 along b, with a harmonic mean of 32.8.", "The mean plasma frequency is 2.77 eV for the majority spin and 0.65 eV for the minority spin, which add in squares. In these sums the two spins have 0.25 and 0.04 states per eV and atom, with root-mean-square velocities of 5.25 and 3.20 × 10⁵ m/s. With one relaxation time, the current's spin polarisation is 90%, in favour of the majority spin.", "The remaining notes are on the crystal's structure and ground state.", "Spin–orbit coupling takes the ground state's density of states at the Fermi level from 0.30 to 0.36 per eV per atom."]}, "run_times": {"this_property": ["r²SCAN single point with band energies, 11 runs (14 atoms, 256 k-points, spin-polarised): from 62 s (bands at 205 k-points) to 3.2 min (bands at 320 k-points) on 16 vCPUs (Intel Xeon), summing to 23 min.", "BoltzTraP2, band interpolation and Boltzmann transport, 4 runs (14 atoms, 15 bands): from 6 s (511 irreducible k-points) to 12 s (1,386 irreducible k-points) on 4 vCPUs (AMD EPYC), summing to 35 s.", "Together these used 6.1 vCPU-hours."]}}